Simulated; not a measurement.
{"formula": "Ti6C3N2", "space_group": "C2/m", "property": "phonon spectrum", "method": {"name": "harmonic phonons by finite displacements in r²SCAN", "program": "The DFT code for the forces and phonopy 4.13 for the interpolation, with our own scripts for the force constants and sums", "known_error": "In our tests on crystals that r²SCAN makes metals without moments, the entropy at 298 K was typically 2% from the measured one and at worst 13% too low (13 crystals), the highest optical frequency at Γ, without any longitudinal shift, typically 4% and at worst 14% (14), and the zone's boundary wasn't tested."}, "notes": ["The force constants are from frozen waves at 9 distinct wavevectors, on a superlattice that is at least 10 Å across.", "The electrons are smeared by 0.15 eV, which weakens any anomaly that comes from the Fermi surface.", "The sums over the modes are given whether or not the crystal survives to each temperature, and leave out anharmonicity, thermal expansion and the electrons' part.", "The k-points can move a metal's low modes far: in our tests a denser mesh raised one by half in one metal, and made a large imaginary one real in another.", "An instability that the Fermi surface causes between the calculated wavevectors could be missed, as could a weak one to a uniform strain.", "The Debye temperature is that of a Debye spectrum with the same mean frequency, and can lie far from the usual one, which rests on the sound waves.", "The dispersion's lines are in the reciprocal axes of the conventional cell, and run from Γ up to the wave that doubles the primitive cell. A point with * is interpolated, which is least sure for the lowest branches, and can make a real mode imaginary.", "Wavevectors q are in the reciprocal axes of the conventional cell. After ≡ comes the shortest equivalent one."], "values": {"has_imaginary_modes": false, "highest_frequency_cm-1": 744, "optical_frequencies_at_gamma_cm-1": [255, 260, 277, 287, 287, 293, 302, 307, 308, 314, 351, 366, 377, 394, 412, 510, 523, 527, 528, 549, 555, 572, 575, 628, 632, 647, 676, 681, 682, 742], "frequencies_at_zone_boundary_cm-1": {"q = (0, 0, 1/2)": [153, 158, 210, 210, 242, 276, 277, 288, 289, 301, 303, 312, 325, 330, 349, 359, 379, 393, 496, 512, 516, 529, 547, 565, 571, 577, 598, 624, 653, 662, 678, 680, 733], "q = (1, 0, 0) ≡ (0, 1, 0)": [177, 180, 199, 211, 247, 259, 260, 266, 289, 303, 304, 313, 326, 334, 352, 355, 385, 415, 496, 510, 519, 519, 536, 548, 576, 603, 611, 624, 632, 662, 668, 684, 744], "q = (1/2, 1/2, 0)": [180, 184, 202, 212, 261, 268, 271, 283, 283, 288, 290, 309, 318, 337, 355, 364, 379, 384, 495, 508, 517, 528, 552, 564, 565, 575, 589, 629, 632, 654, 670, 682, 735], "q = (1/2, 1/2, 1/2)": [198, 207, 209, 232, 251, 252, 260, 268, 269, 292, 297, 299, 317, 337, 346, 362, 364, 412, 492, 502, 516, 519, 549, 555, 571, 581, 590, 620, 635, 651, 680, 683, 721], "q = (1, 0, 1/2) ≡ (0, 1, 1/2)": [208, 227, 229, 231, 244, 253, 261, 273, 282, 282, 287, 307, 308, 349, 356, 363, 368, 386, 492, 505, 521, 538, 541, 554, 570, 578, 601, 618, 643, 651, 659, 671, 738]}, "dispersion_cm-1": {"(ζ, 0, 0)": {"ζ = 0": [0, 0, 0, 255, 260, 277, 287, 287, 293, 302, 307, 308, 314, 351, 366, 377, 394, 412, 510, 523, 527, 528, 549, 555, 572, 575, 628, 632, 647, 676, 681, 682, 742], "ζ = 1/2*": [173, 176, 220, 237, 242, 260, 272, 274, 277, 291, 295, 308, 336, 339, 355, 357, 380, 381, 492, 512, 517, 526, 555, 562, 572, 576, 588, 620, 646, 661, 665, 675, 736], "ζ = 1": [177, 180, 199, 211, 247, 259, 260, 266, 289, 303, 304, 313, 326, 334, 352, 355, 385, 415, 496, 510, 519, 519, 536, 548, 576, 603, 611, 624, 632, 662, 668, 684, 744]}, "(0, ζ, 0)": {"ζ = 0": [0, 0, 0, 255, 260, 277, 287, 287, 293, 302, 307, 308, 314, 351, 366, 377, 394, 412, 510, 523, 527, 528, 549, 555, 572, 575, 628, 632, 647, 676, 681, 682, 742], "ζ = 1/2*": [101, 103, 164, 242, 258, 258, 273, 281, 286, 298, 299, 320, 328, 341, 354, 367, 394, 408, 502, 515, 523, 525, 543, 555, 574, 583, 625, 626, 630, 669, 681, 681, 742], "ζ = 1": [177, 180, 199, 211, 247, 259, 260, 266, 289, 303, 304, 313, 326, 334, 352, 355, 385, 415, 496, 510, 519, 519, 536, 548, 576, 603, 611, 624, 632, 662, 668, 684, 744]}, "(0, 0, ζ)": {"ζ = 0": [0, 0, 0, 255, 260, 277, 287, 287, 293, 302, 307, 308, 314, 351, 366, 377, 394, 412, 510, 523, 527, 528, 549, 555, 572, 575, 628, 632, 647, 676, 681, 682, 742], "ζ = 1/4*": [96, 100, 154, 238, 238, 279, 283, 284, 293, 296, 308, 312, 315, 348, 368, 371, 383, 393, 503, 517, 522, 530, 549, 564, 567, 574, 618, 626, 649, 670, 676, 680, 736], "ζ = 1/2": [153, 158, 210, 210, 242, 276, 277, 288, 289, 301, 303, 312, 325, 330, 349, 359, 379, 393, 496, 512, 516, 529, 547, 565, 571, 577, 598, 624, 653, 662, 678, 680, 733]}}, "density_of_states": {"bin_width_cm-1": 40, "percent_of_modes": [0, 0, 1, 2, 3, 6, 13, 13, 9, 7, 1, 0, 8, 9, 9, 6, 8, 2, 3]}, "mean_frequency_cm-1": 426, "mean_frequency_by_element_cm-1": {"Ti": 300, "C": 614, "N": 523}, "debye_temperature_of_the_mean_frequency_K": 817, "widest_gap_cm-1": 71, "branch_groups": [{"branches": 18, "range_cm-1": [0, 415], "kinetic_energy_percent": {"Ti": 96}}, {"branches": 14, "range_cm-1": [486, 689], "kinetic_energy_percent": {"C": 55, "N": 41}}, {"branches": 1, "range_cm-1": [716, 744], "kinetic_energy_percent": {"C": 94}}], "zero_point_energy_meV_per_atom": 79.2, "vibrational_free_energy_meV_per_atom": {"50 K": 79, "100 K": 79, "200 K": 74, "298 K": 64, "600 K": -3, "1000 K": -145}, "vibrational_entropy_J_per_K_mol_atoms": {"50 K": 0.2, "100 K": 1.7, "200 K": 7.4, "298 K": 13.5, "600 K": 27.8, "1000 K": 39.8}, "isochoric_heat_capacity_J_per_K_mol_atoms": {"50 K": 0.6, "100 K": 4.4, "200 K": 12.7, "298 K": 17.6, "600 K": 22.6, "1000 K": 24.1}, "isochoric_specific_heat_at_298_K_J_per_g_K": 0.55, "mean_on_site_force_constant_N_per_m": {"Ti": 275, "C": 274, "N": 231}, "rms_displacement_along_one_axis_at_298_K_Å": {"Ti": 0.051, "C": 0.057, "N": 0.058}, "rms_displacement_along_one_axis_at_0_K_Å": {"Ti": 0.036, "C": 0.05, "N": 0.049}, "rms_displacement_by_axis_at_298_K_Å": {"Ti": {"a": 0.051, "b": 0.051, "c": 0.051}, "C": {"a": 0.057, "b": 0.057, "c": 0.059}, "N": {"a": 0.059, "b": 0.059, "c": 0.055}}}, "structure": {"cell": {"a": 5.277, "b": 9.104, "c": 5.239, "beta": 109.65}, "sites": [["Ti", "4i", 0.2359, 0, 0.7644], ["Ti", "8j", 0.2379, 0.1766, 0.2466], ["C", "2a", 0, 0, 0], ["C", "4g", 0, 0.3344, 0], ["N", "4h", 0, 0.1669, 0.5]], "relaxed_in": "r²SCAN", "starting_structure": "a guess, made by putting other elements into another crystal's structure, and relaxing or resizing it with learned potentials"}, "ground_state": {"method": "r²SCAN", "program": "dft", "energy_above_hull_meV_per_atom": 0, "magnetic_order": "none"}, "notes_on_the_results": {"notes": ["The zone's boundary is listed only where a wave doubles the cell. The softest mode there has 90% of its kinetic energy on Ti and 10% on C, and moves the atoms mostly along b."]}, "run_times": {"this_property": ["r²SCAN single point, 125 runs: from 18 s (11 atoms, 768 k-points) to 8.2 min (44 atoms, 192 k-points) on 16 vCPUs, summing to 3.9 h.", "phonopy, phonon spectrum and thermal properties from given force constants (11 atoms): 2 s on 4 vCPUs (AMD EPYC).", "phonopy, phonon density of states from given force constants (11 atoms): 2 s on 4 vCPUs (AMD EPYC).", "phonopy, phonon dispersion from given force constants (11 atoms): 2 s on 4 vCPUs (AMD EPYC).", "Together these used 63 vCPU-hours."]}}